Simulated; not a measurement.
{"material": "R-3m B₆As(10-11) on Fd-3m Si(110)", "family": "junctions of semiconductors and insulators", "design": {"substrate": "Si", "film": "B6As", "fit": 1}, "method": "One abrupt interface between two stoichiometric slabs in vacuum, at 0 K, with the film strained to the substrate. Indices are on the axes of each space group's standard setting. Each crystal was relaxed beforehand in r²SCAN+rVV10 in VASP. The learned potential PET-MAD ranked its faces and endings, and with D3 chose the arrangement, and but for magnetic metals and some other magnets set the film's thinning and inner displacements and each slab's far face, which DFT holds as they are. r²SCAN+rVV10 in our DFT code (PAW, 480 eV, dipole correction) relaxed up to 6 Å on each side of the interface, and the same atoms of each slab alone, for up to three pairs of endings. The values are those of the pair with the highest work of separation less the cost of its two cuts, which is the potential's less what the bare slabs gain in DFT. Band edges are those of the unstrained bulk crystals in HSE06, plus any spin–orbit shift from r²SCAN in VASP, lined up by the atoms' potentials in each slab's middle, and followed to the interface along any field there.", "check_against_measurements": {"summary": "The valence offsets were compared with published measurements on 103 pairs, whatever face was measured, and the conduction offsets on 40, many of them derived from measured gaps. They were 0.91 and 0.93 eV off (root mean square). Half of the valence offsets were within 0.38 eV, but 19 missed by over 1 eV, and the worst by 3.9 eV. Sorted afterwards, those with a face that is said to be made neutral by a partly filled plane, or with a warning of a field, did no better than predicting no change, and those with a gap of over 6 eV were about 1.2 eV off. The work and the dipole are unchecked. About a fifth of the library was added after this comparison: most of its magnets, ordered alloys and semimetals, every crystal of over 24 atoms, and those with Pr, Nd or a noble gas.", "properties": {"valence offset": {"bar": "missed, with a mean error in a change of 0.92 eV, against a bar of 0.35 and 1.76 for predicting no change", "least_change_taken_as_resolved": "0.95 eV"}, "conduction offset": {"bar": "missed, with a mean error in a change of 0.70 eV, against a bar of 0.35 and 1.42 for predicting no change", "least_change_taken_as_resolved": "0.95 eV"}}}, "known_limit": "Our DFT code often warns that a k-mesh, which is shifted off Γ, lacks the crystal's symmetry. For 107 bulk crystals with that warning, the HSE06 gaps were within 0.1 eV of VASP's. Its effect on the slabs is untested.", "warnings": ["Nothing tests how far the two crystals would react in time, or whether this interface could be grown. Other faces, endings or oxygen contents can give very different values."], "caution": "Some of these results are doubtful; see the notes after them.", "substrate": {"formula": "Si", "space_group": "Fd-3m", "lattice_lengths_A": [5.431, 5.431, 5.431], "face": "(110)", "cells_in_the_ending": 1, "outer_planes_before_relaxing": "Si₂, Si₂ at 1.9 Å", "hse06_gap_eV": 1.12, "r2scan_rvv10_gap_without_spin_orbit_coupling_eV": 0.72, "spin_orbit_coupling_included": false, "bare_ionisation_energy_eV": 5.52, "bare_electron_affinity_eV": 4.41}, "film": {"formula": "B6As", "space_group": "R-3m", "lattice_lengths_A": [6.13, 6.13, 11.879], "face": "(10-11)", "cells_in_the_ending": 1, "outer_planes_before_relaxing": "As, B₂ at 0.5 Å, B₂ at 1.1 Å, B₄ at 1.9 Å", "on_the_relaxed_bare_face": "each element's outermost atom lies at a depth of 0.0 Å for As and 0.9 Å for B", "note": "The lattice lengths are the unstrained crystal's, and the bare levels the strained film's.", "hse06_gap_eV": 3.39, "r2scan_rvv10_gap_without_spin_orbit_coupling_eV": 2.84, "spin_orbit_coupling_included": true, "bare_ionisation_energy_eV": 7.61, "bare_electron_affinity_eV": 4.22}, "fit": "3 cells of B₆As(10-11) on 4 of Si(110), with [1-10-1] along [001], in 83.4 Å² and 272 atoms; the film is strained by +2.3% and +2.2% in the plane and −0.9% along its normal", "values": {"valence_offset_eV": -1.31, "conduction_offset_eV": 0.96, "work_of_separation_J_per_m2": 4.13, "shortest_distance_across_A": 1.99, "interface_dipole_eV": 0.78, "alignment": "straddling (type I), with the lower conduction edge in Si and the higher valence edge in Si"}, "standard_errors": {}, "definitions": {"valence_offset_eV": "The film's valence edge less the substrate's.", "conduction_offset_eV": "The film's conduction edge less the substrate's.", "work_of_separation_J_per_m2": "The energy to part the interface into two relaxed slabs, with the film still strained.", "shortest_distance_across_A": "The shortest distance between an atom of the substrate and one of the film.", "interface_dipole_eV": "How far joining raises the film's levels against the substrate's, from where a common vacuum level puts them."}, "search": ["the learned potential PET-MAD, with D3's dispersion, relaxed 32 placings, and has a work of separation of 3.85 J/m² for this one", "Si ends, before relaxing and in one cell of its face, in Si₂, Si₂ at 1.9 Å", "B₆As ends, before relaxing and in one cell of its face, in As, B₂ at 0.5 Å, B₂ at 1.1 Å, B₄ at 1.9 Å", "the far face of Si, away from the interface, is capped with hydrogen, which the count of atoms includes"], "other_endings": [], "bonding": "shortest distance across 1.99 Å (B–Si, the film's atom first); contacts within 1.17 times their covalent radii and 0.7 Å of both atoms' shortest: B–Si 7.2 per nm² at 1.99–2.14 Å, As–Si 7.2 per nm² at 2.32–2.53 Å", "structure": {"cell_A": [[0.0, 5.431, 0.0], [-15.361, 0.0, 0.0], [0.0, 0.0, 56.0]], "symbols": "Si Si Si Si Si Si Si Si Si Si Si Si Si Si Si Si Si Si Si Si Si Si Si Si H H Si Si Si Si Si Si Si Si Si Si Si Si Si Si Si Si Si Si Si Si Si Si Si Si H H Si Si Si Si Si Si Si Si Si Si Si Si Si Si Si Si Si Si Si Si Si Si Si Si H H Si Si Si Si Si Si Si Si Si Si Si Si Si Si Si Si Si Si Si Si Si Si Si Si H H As B B B B B B B B B B B B As As B B B B B B B B B B B B As As B B B B B B B B B B B B As As B B B B B B B B B B B B As As B B B B B B B B B B B B As As B B B B B B B B B B B B As As B B B B B B B B B B B B As As B B B B B B B B B B B B As As B B B B B B B B B B B B As As B B B B B B B B B B B B As As B B B B B B B B B B B B As As B B B B B B B B B B B B As", "substrate_atoms": 104, "positions_from_the_learned_potential_A": [[-11.51, 1.35, 8.12], [-9.59, 0.02, 8.12], [-9.59, 4.08, 10.02], [-11.52, 2.72, 10.02], [-11.52, 1.36, 11.93], [-9.6, 0.0, 11.94], [-9.6, 4.07, 13.85], [-11.52, 2.72, 13.85], [-11.52, 1.36, 15.77], [-9.6, 0.0, 15.77], [-9.6, 4.07, 17.69], [-11.52, 2.72, 17.69], [-11.52, 1.36, 19.61], [-9.6, 0.0, 19.61], [-9.6, 4.07, 21.53], [-11.52, 2.72, 21.53], [-11.52, 1.36, 23.45], [-9.6, 0.0, 23.45], [-9.6, 4.05, 25.35], [-11.53, 2.74, 25.35], [-11.51, 1.35, 27.23], [-9.62, 0.0, 27.24], [-9.63, 4.2, 29.21], [-11.46, 2.63, 29.16], [-11.51, 2.22, 6.91], [-9.59, 4.58, 6.91], [-7.67, 1.35, 8.12], [-5.75, 0.02, 8.12], [-5.75, 4.08, 10.02], [-7.67, 2.72, 10.02], [-7.68, 1.36, 11.93], [-5.76, 0.0, 11.94], [-5.76, 4.07, 13.85], [-7.68, 2.72, 13.85], [-7.68, 1.36, 15.77], [-5.76, 0.0, 15.77], [-5.76, 4.07, 17.69], [-7.68, 2.72, 17.69], [-7.68, 1.36, 19.61], [-5.76, 0.0, 19.61], [-5.76, 4.07, 21.53], [-7.68, 2.72, 21.53], [-7.68, 1.36, 23.45], [-5.76, 0.0, 23.45], [-5.75, 4.04, 25.36], [-7.67, 2.71, 25.31], [-7.67, 1.26, 27.13], [-5.76, 5.27, 27.35], [-5.91, 3.78, 29.25], [-7.88, 2.72, 28.89], [-7.67, 2.22, 6.91], [-5.75, 4.58, 6.91], [-3.83, 1.35, 8.12], [-1.91, 0.02, 8.12], [-1.91, 4.08, 10.02], [-3.83, 2.72, 10.02], [-3.84, 1.36, 11.93], [-1.92, 0.0, 11.94], [-1.92, 4.07, 13.85], [-3.84, 2.72, 13.85], [-3.84, 1.36, 15.77], [-1.92, 0.0, 15.77], [-1.92, 4.07, 17.69], [-3.84, 2.72, 17.69], [-3.84, 1.36, 19.61], [-1.92, 0.0, 19.61], [-1.92, 4.07, 21.53], [-3.84, 2.72, 21.53], [-3.84, 1.36, 23.45], [-1.92, 0.0, 23.45], [-1.93, 4.1, 25.44], [-3.84, 2.68, 25.45], [-3.88, 1.26, 27.39], [-1.88, 0.08, 27.38], [-1.36, 4.78, 29.54], [-4.41, 1.97, 29.56], [-3.83, 2.22, 6.91], [-1.91, 4.58, 6.91], [-15.35, 1.35, 8.12], [-13.43, 0.02, 8.12], [-13.43, 4.08, 10.02], [-15.36, 2.72, 10.02], [-15.36, 1.36, 11.93], [-13.44, 0.0, 11.94], [-13.44, 4.07, 13.85], [0.0, 2.72, 13.85], [0.0, 1.36, 15.77], [-13.44, 0.0, 15.77], [-13.44, 4.07, 17.69], [0.0, 2.72, 17.69], [0.0, 1.36, 19.61], [-13.44, 0.0, 19.61], [-13.44, 4.07, 21.53], [-15.36, 2.72, 21.53], [-15.36, 1.36, 23.45], [-13.44, 0.0, 23.45], [-13.46, 4.08, 25.32], [-0.02, 2.74, 25.37], [-0.01, 1.51, 27.37], [-13.47, 0.1, 27.13], [-13.25, 4.06, 28.89], [-15.2, 2.97, 29.28], [-15.35, 2.22, 6.91], [-13.43, 4.58, 6.91], [-9.36, 5.08, 49.09], [-11.35, 2.27, 48.25], [-12.31, 0.92, 48.19], [-10.63, 0.72, 47.85], [-13.06, 2.44, 47.85], [-11.79, 3.44, 46.99], [-10.1, 2.25, 46.99], [-11.92, 5.2, 46.91], [-13.52, 0.9, 46.92], [-12.99, 2.42, 46.09], [-10.67, 0.78, 46.09], [-11.29, 2.36, 45.63], [-12.33, 0.9, 45.42], [-9.3, 5.18, 45.04], [-10.57, 3.39, 44.06], [-12.64, 0.45, 43.73], [-13.69, 4.4, 43.49], [-12.01, 4.37, 43.03], [-9.16, 2.35, 43.03], [-13.03, 1.57, 42.23], [-11.46, 0.46, 42.23], [-13.23, 3.38, 42.09], [-9.69, 0.87, 42.09], [-9.13, 2.38, 41.3], [-11.98, 4.41, 41.3], [-12.57, 0.55, 40.83], [-13.62, 4.5, 40.6], [-10.58, 3.37, 40.26], [-11.85, 1.58, 39.26], [-8.8, 0.45, 38.93], [-9.86, 4.39, 38.69], [-13.29, 2.56, 38.23], [-10.44, 0.54, 38.23], [-9.19, 1.57, 37.43], [-12.74, 4.08, 37.43], [-9.39, 3.38, 37.29], [-10.97, 4.49, 37.29], [-10.41, 0.57, 36.49], [-13.26, 2.6, 36.5], [-8.73, 0.55, 36.03], [-9.78, 4.5, 35.79], [-11.86, 1.57, 35.49], [-13.12, 5.21, 34.48], [-10.08, 4.06, 34.13], [-11.15, 2.59, 33.93], [-9.45, 2.54, 33.46], [-11.73, 4.16, 33.46], [-10.46, 5.16, 32.65], [-8.89, 4.05, 32.61], [-10.68, 1.53, 32.57], [-12.31, 2.69, 32.55], [-11.71, 4.21, 31.74], [-9.44, 2.51, 31.74], [-10.04, 4.09, 31.22], [-11.12, 2.63, 31.17], [-12.93, 5.43, 30.67], [-4.24, 1.46, 49.09], [-6.23, 4.08, 48.25], [-7.19, 2.73, 48.19], [-5.51, 2.53, 47.85], [-7.94, 4.25, 47.85], [-6.67, 5.25, 46.99], [-4.98, 4.06, 46.99], [-6.8, 1.58, 46.91], [-8.4, 2.71, 46.92], [-7.87, 4.23, 46.09], [-5.55, 2.59, 46.09], [-6.17, 4.17, 45.63], [-7.21, 2.71, 45.42], [-4.18, 1.56, 45.04], [-5.44, 5.2, 44.06], [-7.52, 2.26, 43.73], [-8.57, 0.78, 43.49], [-6.89, 0.75, 43.03], [-4.04, 4.16, 43.03], [-7.91, 3.38, 42.23], [-6.34, 2.27, 42.23], [-8.11, 5.19, 42.09], [-4.57, 2.68, 42.09], [-4.01, 4.19, 41.3], [-6.86, 0.79, 41.3], [-7.45, 2.36, 40.83], [-8.5, 0.88, 40.6], [-5.46, 5.18, 40.26], [-6.73, 3.39, 39.26], [-3.68, 2.26, 38.93], [-4.73, 0.77, 38.69], [-8.17, 4.37, 38.23], [-5.32, 2.35, 38.23], [-4.07, 3.38, 37.43], [-7.62, 0.45, 37.43], [-4.27, 5.19, 37.29], [-5.85, 0.87, 37.29], [-5.29, 2.38, 36.49], [-8.14, 4.41, 36.5], [-3.61, 2.36, 36.03], [-4.66, 0.88, 35.79], [-6.72, 3.39, 35.47], [-8.0, 1.58, 34.48], [-4.97, 0.47, 34.12], [-6.0, 4.42, 33.89], [-4.32, 4.4, 33.43], [-6.61, 0.57, 33.41], [-5.36, 1.61, 32.61], [-3.79, 0.48, 32.63], [-5.52, 3.41, 32.51], [-7.13, 4.51, 32.51], [-6.6, 0.61, 31.68], [-4.26, 4.46, 31.71], [-4.89, 0.63, 31.16], [-5.9, 4.54, 31.09], [-8.2, 1.33, 30.66], [-14.48, 3.27, 49.09], [-1.11, 0.46, 48.25], [-2.07, 4.54, 48.19], [-0.39, 4.34, 47.85], [-2.82, 0.63, 47.85], [-1.55, 1.63, 46.99], [-15.22, 0.44, 46.99], [-1.68, 3.39, 46.91], [-3.28, 4.52, 46.92], [-2.75, 0.61, 46.09], [-0.43, 4.4, 46.09], [-1.05, 0.55, 45.63], [-2.08, 4.52, 45.42], [-14.42, 3.37, 45.04], [-0.32, 1.58, 44.06], [-2.4, 4.07, 43.73], [-3.45, 2.59, 43.49], [-1.77, 2.56, 43.03], [-14.28, 0.54, 43.03], [-2.79, 5.19, 42.23], [-1.21, 4.08, 42.23], [-2.99, 1.57, 42.09], [-14.81, 4.49, 42.09], [-14.25, 0.57, 41.3], [-1.74, 2.6, 41.3], [-2.33, 4.17, 40.83], [-3.38, 2.69, 40.6], [-0.34, 1.56, 40.26], [-1.61, 5.2, 39.26], [-13.92, 4.07, 38.93], [-14.98, 2.58, 38.69], [-3.05, 0.75, 38.23], [-0.2, 4.16, 38.23], [-14.31, 5.19, 37.43], [-2.5, 2.26, 37.43], [-14.51, 1.57, 37.29], [-0.73, 2.68, 37.29], [-0.17, 4.19, 36.49], [-3.02, 0.79, 36.5], [-13.85, 4.17, 36.03], [-14.9, 2.69, 35.79], [-1.61, 5.17, 35.48], [-2.88, 3.39, 34.46], [-15.22, 2.22, 34.1], [-0.89, 0.73, 33.91], [-14.57, 0.7, 33.42], [-1.5, 2.3, 33.43], [-0.26, 3.29, 32.59], [-14.07, 2.22, 32.58], [-0.42, 5.09, 32.54], [-2.05, 0.82, 32.56], [-1.53, 2.28, 31.7], [-14.55, 0.69, 31.68], [-15.24, 2.2, 31.13], [-0.89, 0.67, 31.12], [-2.89, 3.38, 30.64]], "relaxed_positions_A": [[-11.51, 1.35, 8.12], [-9.59, 0.02, 8.12], [-9.59, 4.08, 10.02], [-11.52, 2.72, 10.02], [-11.52, 1.36, 11.93], [-9.6, 0.0, 11.94], [-9.6, 4.07, 13.85], [-11.52, 2.72, 13.85], [-11.52, 1.36, 15.77], [-9.6, 0.0, 15.77], [-9.6, 4.07, 17.69], [-11.52, 2.72, 17.69], [-11.52, 1.36, 19.61], [-9.6, 0.0, 19.61], [-9.6, 4.07, 21.53], [-11.52, 2.72, 21.53], [-11.52, 1.36, 23.45], [-9.6, 0.0, 23.45], [-9.59, 4.05, 25.38], [-11.53, 2.74, 25.38], [-11.5, 1.33, 27.25], [-9.63, 0.01, 27.27], [-9.22, 4.77, 29.49], [-11.91, 2.01, 29.45], [-11.51, 2.22, 6.91], [-9.59, 4.58, 6.91], [-7.67, 1.35, 8.12], [-5.75, 0.02, 8.12], [-5.75, 4.08, 10.02], [-7.67, 2.72, 10.02], [-7.68, 1.36, 11.93], [-5.76, 0.0, 11.94], [-5.76, 4.07, 13.85], [-7.68, 2.72, 13.85], [-7.68, 1.36, 15.77], [-5.76, 0.0, 15.77], [-5.76, 4.07, 17.69], [-7.68, 2.72, 17.69], [-7.68, 1.36, 19.61], [-5.76, 0.0, 19.61], [-5.76, 4.07, 21.53], [-7.68, 2.72, 21.53], [-7.68, 1.36, 23.45], [-5.76, 0.0, 23.45], [-5.76, 4.08, 25.37], [-7.66, 2.72, 25.3], [-7.7, 1.33, 27.15], [-5.76, 5.32, 27.37], [-5.84, 3.78, 29.22], [-7.88, 2.89, 28.86], [-7.67, 2.22, 6.91], [-5.75, 4.58, 6.91], [-3.83, 1.35, 8.12], [-1.91, 0.02, 8.12], [-1.91, 4.08, 10.02], [-3.83, 2.72, 10.02], [-3.84, 1.36, 11.93], [-1.92, 0.0, 11.94], [-1.92, 4.07, 13.85], [-3.84, 2.72, 13.85], [-3.84, 1.36, 15.77], [-1.92, 0.0, 15.77], [-1.92, 4.07, 17.69], [-3.84, 2.72, 17.69], [-3.84, 1.36, 19.61], [-1.92, 0.0, 19.61], [-1.92, 4.07, 21.53], [-3.84, 2.72, 21.53], [-3.84, 1.36, 23.45], [-1.92, 0.0, 23.45], [-1.91, 4.08, 25.43], [-3.85, 2.71, 25.43], [-3.86, 1.29, 27.35], [-1.9, 0.06, 27.34], [-1.41, 4.82, 29.51], [-4.35, 1.95, 29.54], [-3.83, 2.22, 6.91], [-1.91, 4.58, 6.91], [-15.35, 1.35, 8.12], [-13.43, 0.02, 8.12], [-13.43, 4.08, 10.02], [-15.36, 2.72, 10.02], [-15.36, 1.36, 11.93], [-13.44, 0.0, 11.94], [-13.44, 4.07, 13.85], [0.0, 2.72, 13.85], [0.0, 1.36, 15.77], [-13.44, 0.0, 15.77], [-13.44, 4.07, 17.69], [0.0, 2.72, 17.69], [0.0, 1.36, 19.61], [-13.44, 0.0, 19.61], [-13.44, 4.07, 21.53], [-15.36, 2.72, 21.53], [-15.36, 1.36, 23.45], [-13.44, 0.0, 23.45], [-13.47, 4.07, 25.3], [-0.01, 2.71, 25.38], [-0.0, 1.47, 27.38], [-13.44, 0.02, 27.14], [-13.25, 3.9, 28.86], [-15.27, 3.0, 29.25], [-15.35, 2.22, 6.91], [-13.43, 4.58, 6.91], [-9.35, 5.1, 49.09], [-11.34, 2.29, 48.25], [-12.3, 0.94, 48.19], [-10.62, 0.74, 47.85], [-13.05, 2.46, 47.85], [-11.78, 3.46, 46.99], [-10.09, 2.27, 46.99], [-11.91, 5.22, 46.91], [-13.51, 0.92, 46.91], [-12.98, 2.44, 46.09], [-10.66, 0.8, 46.09], [-11.28, 2.38, 45.63], [-12.31, 0.92, 45.42], [-9.28, 5.2, 45.04], [-10.55, 3.41, 44.06], [-12.63, 0.47, 43.73], [-13.68, 4.42, 43.49], [-12.0, 4.39, 43.03], [-9.14, 2.37, 43.03], [-13.02, 1.59, 42.23], [-11.44, 0.48, 42.23], [-13.22, 3.4, 42.09], [-9.68, 0.89, 42.09], [-9.12, 2.4, 41.29], [-11.97, 4.43, 41.29], [-12.56, 0.57, 40.83], [-13.61, 4.52, 40.59], [-10.56, 3.39, 40.26], [-11.84, 1.59, 39.26], [-8.79, 0.47, 38.93], [-9.84, 4.41, 38.69], [-13.28, 2.58, 38.22], [-10.43, 0.56, 38.22], [-9.18, 1.59, 37.43], [-12.73, 4.09, 37.43], [-9.38, 3.4, 37.29], [-10.96, 4.51, 37.29], [-10.4, 0.59, 36.49], [-13.25, 2.62, 36.49], [-8.72, 0.57, 36.03], [-9.77, 4.51, 35.79], [-11.85, 1.58, 35.47], [-13.11, 5.22, 34.47], [-10.07, 4.07, 34.12], [-11.15, 2.6, 33.9], [-9.44, 2.55, 33.43], [-11.73, 4.19, 33.43], [-10.45, 5.17, 32.62], [-8.88, 4.04, 32.58], [-10.67, 1.55, 32.55], [-12.3, 2.72, 32.51], [-11.7, 4.27, 31.7], [-9.44, 2.5, 31.7], [-10.04, 4.1, 31.18], [-11.09, 2.66, 31.14], [-12.97, 5.44, 30.57], [-4.23, 1.48, 49.09], [-6.22, 4.1, 48.25], [-7.18, 2.75, 48.19], [-5.5, 2.55, 47.85], [-7.93, 4.27, 47.85], [-6.66, 5.27, 46.99], [-4.97, 4.08, 46.99], [-6.79, 1.6, 46.91], [-8.39, 2.73, 46.91], [-7.86, 4.25, 46.09], [-5.54, 2.61, 46.09], [-6.16, 4.19, 45.63], [-7.19, 2.73, 45.42], [-4.16, 1.58, 45.04], [-5.43, 5.22, 44.06], [-7.51, 2.28, 43.73], [-8.56, 0.8, 43.49], [-6.88, 0.77, 43.03], [-4.02, 4.18, 43.03], [-7.9, 3.4, 42.23], [-6.32, 2.29, 42.23], [-8.1, 5.21, 42.09], [-4.55, 2.7, 42.09], [-4.0, 4.21, 41.29], [-6.85, 0.81, 41.29], [-7.44, 2.38, 40.83], [-8.49, 0.9, 40.59], [-5.44, 5.2, 40.26], [-6.72, 3.4, 39.26], [-3.67, 2.28, 38.93], [-4.72, 0.79, 38.69], [-8.16, 4.39, 38.22], [-5.31, 2.37, 38.22], [-4.06, 3.4, 37.43], [-7.61, 0.47, 37.43], [-4.26, 5.21, 37.29], [-5.84, 0.89, 37.29], [-5.28, 2.4, 36.49], [-8.13, 4.43, 36.49], [-3.6, 2.38, 36.03], [-4.65, 0.89, 35.79], [-6.72, 3.4, 35.46], [-8.0, 1.59, 34.46], [-4.97, 0.48, 34.11], [-6.01, 4.43, 33.88], [-4.31, 4.4, 33.43], [-6.61, 0.58, 33.4], [-5.35, 1.61, 32.59], [-3.78, 0.49, 32.63], [-5.51, 3.42, 32.5], [-7.11, 4.51, 32.48], [-6.57, 0.61, 31.65], [-4.25, 4.47, 31.71], [-4.87, 0.64, 31.15], [-5.88, 4.53, 31.07], [-8.15, 1.35, 30.57], [-14.47, 3.29, 49.09], [-1.1, 0.48, 48.25], [-2.06, 4.56, 48.19], [-0.37, 4.36, 47.85], [-2.81, 0.65, 47.85], [-1.54, 1.65, 46.99], [-15.21, 0.46, 46.99], [-1.67, 3.41, 46.91], [-3.27, 4.54, 46.91], [-2.74, 0.63, 46.09], [-0.42, 4.42, 46.09], [-1.04, 0.57, 45.63], [-2.07, 4.54, 45.42], [-14.4, 3.39, 45.04], [-0.31, 1.6, 44.06], [-2.39, 4.09, 43.73], [-3.44, 2.61, 43.49], [-1.76, 2.58, 43.03], [-14.26, 0.56, 43.03], [-2.78, 5.21, 42.23], [-1.2, 4.1, 42.23], [-2.98, 1.59, 42.09], [-14.8, 4.51, 42.09], [-14.24, 0.59, 41.29], [-1.73, 2.62, 41.29], [-2.32, 4.19, 40.83], [-3.37, 2.71, 40.59], [-0.32, 1.58, 40.26], [-1.59, 5.22, 39.26], [-13.91, 4.09, 38.93], [-14.96, 2.6, 38.69], [-3.04, 0.77, 38.22], [-0.19, 4.18, 38.22], [-14.3, 5.21, 37.43], [-2.48, 2.28, 37.43], [-14.5, 1.59, 37.29], [-0.72, 2.7, 37.29], [-0.16, 4.21, 36.49], [-3.01, 0.81, 36.49], [-13.84, 4.19, 36.03], [-14.89, 2.7, 35.79], [-1.6, 5.19, 35.48], [-2.88, 3.4, 34.46], [-15.2, 2.23, 34.1], [-0.88, 0.75, 33.9], [-14.55, 0.72, 33.4], [-1.5, 2.32, 33.43], [-0.26, 3.3, 32.57], [-14.06, 2.25, 32.55], [-0.42, 5.1, 32.53], [-2.04, 0.84, 32.56], [-1.53, 2.3, 31.7], [-14.57, 0.71, 31.65], [-15.26, 2.23, 31.11], [-0.91, 0.69, 31.11], [-2.88, 3.39, 30.65]], "largest_force_eV_per_A": 0.013}, "notes_on_the_results": {"warnings": ["Alone, the slab of Si has states deep in its gap, as a face that isn't fully reconstructed does. Its bare levels, the dipole and the work may therefore be far from a real surface's, and so may the line-up where the crystals hardly bond.", "Alone, the slab of B₆As has states deep in its gap, as a face that isn't fully reconstructed does. Its bare levels, the dipole and the work may therefore be far from a real surface's, and so may the line-up where the crystals hardly bond.", "The joined cell has next to no gap in r²SCAN, so the offsets depend on how the states there are filled."]}, "run_times": ["structure search with the learned potential PET-MAD and D3 (272 atoms): 710 s on 16 vCPUs (AMD EPYC).", "r²SCAN+rVV10 potentials and edges of a bulk crystal in our DFT code, 2 runs (2 to 14 atoms): 5 to 6 s each on 16 vCPUs (AMD EPYC, Intel Xeon).", "HSE06 band edges of a bulk crystal in our DFT code, 2 runs (2 to 14 atoms): 6 to 7 s each on 16 vCPUs (AMD EPYC, Intel Xeon).", "r²SCAN+rVV10 relaxation of a slab in our DFT code, 3 runs (104 to 272 atoms): 99 to 1,222 s each on 16 vCPUs (AMD EPYC).", "r²SCAN+rVV10 single point of a slab in our DFT code, 3 runs (104 to 272 atoms): 42 to 313 s each on 16 vCPUs (AMD EPYC)."]}